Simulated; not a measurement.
{"series": "Substitutional Os at the 1/2⟨110⟩ 60° dislocation in fcc elements", "what_changes": "the host", "about": "These values are gathered from the members' own records, and the series may have further members that aren't given here. A pair of members is compared in the methods that have both. The methods disagree on it if two put it in opposite orders, each by more than any stated margin, and it's otherwise too close to tell if one is within that margin. Signs are counted likewise. A percentage is null where the mean size is within the margin. Agreement between methods doesn't show that they're right.", "quantities": [{"quantity": "the binding energy at the best place found, in eV (positive for attraction)", "methods_and_checks": ["Plane-wave PAW DFT, on periodic arrays of dislocations 1 to 4 nm apart. PBEsol relaxed the structures, or RPBE those of Fe, Co and Ni, and the other methods are single points. This kind of calculation narrowly missed its check against measurements. r²SCAN gave 9 of 13 bindings within a factor of 1.5 (median error 18%), while H in Al, N in Fe, O in Ta and Ag in Al were 36 to 70% too weak. Differences between like cases had 13 of 16 signs right, but a median error of 53%, where 50% was allowed. That covers only the hosts Al, Fe, Ni, Cu, Ag, Ta and W."], "members": [{"member": "Al", "PBEsol": 0.26, "r²SCAN": 0.23, "RPBE": 0.27}, {"member": "Cu", "PBEsol": 0.07, "r²SCAN": 0.06, "RPBE": 0.0}, {"member": "Rh", "note": "Its record lists doubts.", "PBEsol": 0.02, "r²SCAN": 0.01, "RPBE": -0.01}, {"member": "Ir", "PBEsol": 0.05, "r²SCAN": 0.07, "RPBE": 0.05}, {"member": "Pt", "note": "Its record lists doubts.", "PBEsol": -0.01, "r²SCAN": -0.01, "RPBE": 0.0}, {"member": "Au", "PBEsol": 0.03, "r²SCAN": 0.07, "RPBE": 0.07}], "agreement": {"margin": 0.03, "all methods": {"on_each_member's_sign": {"agree": 2, "disagree": 0, "too_close_to_tell": 4}, "on_each_pair's_order": {"agree": 7, "disagree": 1, "too_close_to_tell": 7}}, "r²SCAN against PBEsol": {"on_each_member's_sign": {"agree": 3, "disagree": 0, "too_close_to_tell": 3}, "on_each_pair's_order": {"agree": 9, "disagree": 0, "too_close_to_tell": 6}, "mean_difference": 0.00167, "mean_absolute_difference_as_percent_of_the_mean_size": 25.0, "mean_absolute_difference_in_changes_between_members_as_percent_of_their_mean_size": 29.6}, "RPBE against PBEsol": {"on_each_member's_sign": {"agree": 2, "disagree": 0, "too_close_to_tell": 4}, "on_each_pair's_order": {"agree": 7, "disagree": 1, "too_close_to_tell": 7}, "mean_difference": -0.00667, "mean_absolute_difference_as_percent_of_the_mean_size": 36.4, "mean_absolute_difference_in_changes_between_members_as_percent_of_their_mean_size": 44.7}}}]}